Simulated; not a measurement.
{"series": "Adsorption of compounds of Hf on Ru(0001), with a quarter layer of O in hcp hollows (2×2), beyond DFT", "what_changes": "the ligands", "about": "These values are gathered from the members' own records, and the series may have further members that aren't given here. A pair of members is compared in the methods that have both. The methods disagree on it if two put it in opposite orders, each by more than any stated margin, and it's otherwise too close to tell if one is within that margin. Signs are counted likewise. A percentage is null where the mean size is within the margin. Agreement between methods doesn't show that they're right.", "quantities": [{"quantity": "adsorption energy, in eV", "methods_and_checks": ["Plane-wave PAW DFT, with one adsorbate in a periodic slab's cell. A learned potential proposed the poses, r²SCAN+rVV10 relaxed the best, and the other functionals took its lowest structure, which they relaxed again on metals and left as it was elsewhere, so another form may be lower in them. Each value is for the lowest structure found in which the adsorbate stays whole, counted from the clean slab and the free adsorbate, and is negative for binding. A member that reacted in every start, or in effect in its lowest structure, is missing. Reactions weren't searched for and no barrier was calculated, so a member with no remark on a lower product may be only metastable too. Members can also differ in their cell, as each one's coverage shows, and unlike surfaces in their slab's thickness and in how fully they're ended. The methods beyond DFT are single points on r²SCAN+rVV10's structures. The RPA takes the whole slab and PBEsol's orbitals, and rSE adds renormalised single excitations. A CCSD(T)-corrected value is RPA+rSE's on the slab, or failing that r²SCAN+rVV10's, plus CCSD(T)'s difference from it on a capped cluster."], "members": [{"member": "HfCl4", "note": "1.0 per nm²; Hf bonded to the surface's O at 2.01 Å; in r²SCAN+rVV10 its class is unchecked against measurements; in RPA its class is unchecked against measurements", "RPA": -2.41, "r²SCAN+rVV10": -2.81, "rev-vdW-DF2": -2.34, "vdW-DF2": -1.65}, {"member": "Hf(NMe2)4", "note": "1.0 per nm²; Hf bonded to the surface's O at 2.17 Å; in r²SCAN+rVV10 its class is unchecked against measurements; in RPA its class is unchecked against measurements", "RPA": -2.83, "r²SCAN+rVV10": -3.23, "rev-vdW-DF2": -2.67, "vdW-DF2": -1.83}], "agreement": {"margin": 0.05, "all methods": {"on_each_member's_sign": {"agree": 2, "disagree": 0}, "on_each_pair's_order": {"agree": 1, "disagree": 0}}, "r²SCAN+rVV10 against RPA": {"on_each_member's_sign": {"agree": 2, "disagree": 0}, "on_each_pair's_order": {"agree": 1, "disagree": 0}, "mean_difference": -0.4, "mean_absolute_difference_as_percent_of_the_mean_size": 15.3, "mean_absolute_difference_in_changes_between_members_as_percent_of_their_mean_size": 0.0}, "rev-vdW-DF2 against RPA": {"on_each_member's_sign": {"agree": 2, "disagree": 0}, "on_each_pair's_order": {"agree": 1, "disagree": 0}, "mean_difference": 0.115, "mean_absolute_difference_as_percent_of_the_mean_size": 4.4, "mean_absolute_difference_in_changes_between_members_as_percent_of_their_mean_size": 21.4}, "vdW-DF2 against RPA": {"on_each_member's_sign": {"agree": 2, "disagree": 0}, "on_each_pair's_order": {"agree": 1, "disagree": 0}, "mean_difference": 0.88, "mean_absolute_difference_as_percent_of_the_mean_size": 33.6, "mean_absolute_difference_in_changes_between_members_as_percent_of_their_mean_size": 57.1}}}]}